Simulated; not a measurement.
{"formula": "Hf4MnRu3", "space_group": "P4/mmm", "property": "orbital make-up of the electronic states", "method": {"name": "r²SCAN, with Löwdin's projections of the states", "program": "our DFT code", "known_error": "In our tests on 61 crystals, our DFT code and VASP agreed within 0.05 eV on a centre and 1 point on a share nine times in ten, but another choice of orbitals often changes a share by 10 to 60% of itself, and typically moves a centre by 0.1 eV, or by 0.3 for an early metal's d and 0.7 for a metal's p."}, "notes": ["Our DFT code projects the states on free atoms' orbitals, made orthogonal by Löwdin's method, and our own script averages over energy, so counts and shares are approximate.", "A shell's centre is the mean energy of the middle 80% of its filled states, over all its element's atoms, and its marks are the means around their 10% and 90% points. Its count includes its share of the bonds, so a formally empty shell has one too.", "Energies are from the Fermi level, and states are counted down to −12 eV, or −17 for Hf 5d. A shell may have gaps between its marks, so its centre is a mean and needn't be a level. Weight in a distant band can pull a mark far out, and the centre too.", "Densities of states are of both spins, and are converged to about 5%, except beside narrow peaks and in dips. Those at the Fermi level are averaged over about 0.1 eV, so beside a steep edge they take in its tail.", "The rest of the states lies in shells that aren't named, such as most elements' outer s, or in no orbital, as between the atoms. Most metals' empty p shells aren't projected on, so their neighbours' counts and shares take in part of that weight.", "These states are calculated without spin–orbit coupling, which would split Hf 5d."], "caution": "The crystal's structure or ground state is in some doubt; see the notes after the results.", "structure": {"cell": {"a": 3.206, "c": 12.873}, "sites": [["Hf", "2g", 0, 0, 0.1198], ["Hf", "2g", 0, 0, 0.3731], ["Mn", "1c", 0.5, 0.5, 0], ["Ru", "1d", 0.5, 0.5, 0.5], ["Ru", "2h", 0.5, 0.5, 0.2498]], "relaxed_in": "r²SCAN", "starting_structure": "a guess, made by putting other elements into a known structure and scaling its cell"}, "values": {"filled_shells": {"Hf 5d": {"electrons_per_atom": 2.9, "centre_eV": -2.52, "lower_mark_eV": -4.3, "upper_mark_eV": -0.8}, "Mn 3d": {"electrons_per_atom": 6.0, "centre_eV": -1.1, "lower_mark_eV": -2.5, "upper_mark_eV": -0.3}, "Ru 4d": {"electrons_per_atom": 7.4, "centre_eV": -2.58, "lower_mark_eV": -4.2, "upper_mark_eV": -1.2}}, "states_at_the_fermi_level_per_eV_per_atom": 0.42, "mean_states_per_eV_per_atom_in_ranges_from_the_fermi_level": {"−1.5 to 0 eV": 1.03, "−0.3 to 0 eV": 0.51, "0 to 0.3 eV": 0.29, "0 to 1.5 eV": 0.47}, "shares_at_the_fermi_level_percent": {"Mn 3d": 43, "Hf 5d": 24, "Ru 4d": 16, "the rest": 18}, "states_at_the_fermi_level_per_eV_per_atom_of_its_element": {"Hf 5d": 0.2, "Mn 3d": 1.43, "Ru 4d": 0.18}}, "ground_state": {"method": "r²SCAN", "program": "our DFT code", "energy_above_hull_meV_per_atom": 37, "magnetic_order": "ferromagnetic", "kind_of_order_is_decided_in_this_method": false}, "notes_on_the_results": {"notes": ["Within 1.5 eV of the Fermi level the density of states, per eV and atom and averaged over about 0.1 eV, is highest (1.57) at the lower end of that range. Within 1.5 eV of the Fermi level it is lowest (0.14) at +0.50 eV.", "The remaining notes are on the crystal's structure and ground state.", "The magnetic order is undecided, since the lowest states are too close to rank with confidence. DFT often gives a metal weak moments that the real one lacks, so this one's may not be real."]}, "run_times": {"this_property": ["Our DFT code, r²SCAN single point with density of states, 3 runs (8 atoms, 2,000-point k-mesh for the density of states, spin-polarised): from 37 s (363 k-points) to 91 s (1,445 k-points) on 16 vCPUs, summing to 2.8 min."]}}